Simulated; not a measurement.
{"series": "On surfaces of GaF₃, a metal atom takes 1 NH₃", "what_changes": "the face or the site", "about": "These values are gathered from the members' own records, and the series may have further members that aren't given here. A pair of members is compared in the methods that have both. The methods disagree on it if two put it in opposite orders, each by more than any stated margin, and it's otherwise too close to tell if one is within that margin. Signs are counted likewise. A percentage is null where the mean size is within the margin. Agreement between methods doesn't show that they're right.", "quantities": [{"quantity": "the energy to take up the last ligand, in eV", "methods_and_checks": ["A model of a step in thermal atomic layer etching. Materials and reagents are varied systematically, so this pair needn't be a known or workable etch. Each value is the energy of its equation's right side less the left, so a large positive one is a very unfavourable step. What isn't in square brackets is a gas. Each gas is the one written molecule, though some would condense or form dimers, as those of Al and Ga do strongly. Plane-wave PAW DFT, with no zero-point terms. Learned potentials proposed the structures, r²SCAN+rVV10 converged them, and any other method is a single point on those. RPBE has no dispersion term, so can put a state that dispersion binds, as it does a large adsorbed molecule, far too high. This sort of step hasn't been checked against measurements on surfaces. With two or more ligands on the atom, one search alone can miss a far lower form. "], "members": [{"member": "GaF₃(01-12) at its fivefold site", "note": "[surface] + NH₃ → [Ga with 1 NH₃].", "r²SCAN+rVV10": -2.54, "HSE06-D3(BJ)": -2.41, "rev-vdW-DF2": -2.3, "RPBE": -1.66, "ωB97M-V": -2.46}, {"member": "GaF₃(01-12) with one added GaF₃ unit", "note": "[surface] + NH₃ → [Ga with 1 NH₃].", "r²SCAN+rVV10": -1.79, "HSE06-D3(BJ)": -1.86, "rev-vdW-DF2": -1.85, "RPBE": -1.59, "ωB97M-V": -1.74}, {"member": "amorphous GaF₃", "note": "[surface] + NH₃ → [Ga with 1 NH₃]. Its own record lists a doubt.", "r²SCAN+rVV10": -1.7, "HSE06-D3(BJ)": -1.55, "rev-vdW-DF2": -1.48, "RPBE": -0.74, "ωB97M-V": -1.59}], "agreement": {"margin": 0.03, "all methods but RPBE": {"on_each_member's_sign": {"agree": 3, "disagree": 0}, "on_each_pair's_order": {"agree": 3, "disagree": 0}}, "all methods": {"on_each_member's_sign": {"agree": 3, "disagree": 0}, "on_each_pair's_order": {"agree": 3, "disagree": 0}}, "HSE06-D3(BJ) against r²SCAN+rVV10": {"on_each_member's_sign": {"agree": 3, "disagree": 0}, "on_each_pair's_order": {"agree": 3, "disagree": 0}, "mean_difference": 0.07, "mean_absolute_difference_as_percent_of_the_mean_size": 5.8, "mean_absolute_difference_in_changes_between_members_as_percent_of_their_mean_size": 26.2}, "rev-vdW-DF2 against r²SCAN+rVV10": {"on_each_member's_sign": {"agree": 3, "disagree": 0}, "on_each_pair's_order": {"agree": 3, "disagree": 0}, "mean_difference": 0.133, "mean_absolute_difference_as_percent_of_the_mean_size": 8.6, "mean_absolute_difference_in_changes_between_members_as_percent_of_their_mean_size": 35.7}, "ωB97M-V against r²SCAN+rVV10": {"on_each_member's_sign": {"agree": 3, "disagree": 0}, "on_each_pair's_order": {"agree": 3, "disagree": 0}, "mean_difference": 0.08, "mean_absolute_difference_as_percent_of_the_mean_size": 4.0, "mean_absolute_difference_in_changes_between_members_as_percent_of_their_mean_size": 7.1}, "RPBE against r²SCAN+rVV10": {"on_each_member's_sign": {"agree": 3, "disagree": 0}, "on_each_pair's_order": {"agree": 3, "disagree": 0}, "mean_difference": 0.68, "mean_absolute_difference_as_percent_of_the_mean_size": 33.8, "mean_absolute_difference_in_changes_between_members_as_percent_of_their_mean_size": 90.5}}}, {"quantity": "the energy for the atom to leave with its ligands, in eV", "methods_and_checks": ["A model of a step in thermal atomic layer etching. Materials and reagents are varied systematically, so this pair needn't be a known or workable etch. Each value is the energy of its equation's right side less the left, so a large positive one is a very unfavourable step. What isn't in square brackets is a gas. Each gas is the one written molecule, though some would condense or form dimers, as those of Al and Ga do strongly. Plane-wave PAW DFT, with no zero-point terms. Learned potentials proposed the structures, r²SCAN+rVV10 converged them, and any other method is a single point on those. RPBE has no dispersion term, so can put a state that dispersion binds, as it does a large adsorbed molecule, far too high. This sort of step hasn't been checked against measurements on surfaces. With two or more ligands on the atom, one search alone can miss a far lower form. "], "members": [{"member": "GaF₃(01-12) at its fivefold site", "note": "[Ga with 1 NH₃] → [vacancy] + GaF₃(NH₃). In r²SCAN+rVV10 the vacancy can heal by 1.1 eV.", "r²SCAN+rVV10": 5.57, "HSE06-D3(BJ)": 4.98, "rev-vdW-DF2": 4.49, "RPBE": 2.64, "ωB97M-V": 5.34}, {"member": "GaF₃(01-12) with one added GaF₃ unit", "note": "[Ga with 1 NH₃] → [vacancy] + GaF₃(NH₃).", "r²SCAN+rVV10": 3.05, "HSE06-D3(BJ)": 2.69, "rev-vdW-DF2": 2.47, "RPBE": 1.23, "ωB97M-V": 2.88}, {"member": "amorphous GaF₃", "note": "[Ga with 1 NH₃] → [vacancy] + GaF₃(NH₃). In r²SCAN+rVV10 the vacancy can heal by 0.1 eV. Its own record lists a doubt.", "r²SCAN+rVV10": 3.07, "HSE06-D3(BJ)": 2.68, "rev-vdW-DF2": 2.39, "RPBE": 1.12, "ωB97M-V": 2.91}], "agreement": {"margin": 0.03, "all methods but RPBE": {"on_each_member's_sign": {"agree": 3, "disagree": 0}, "on_each_pair's_order": {"agree": 2, "disagree": 0, "too_close_to_tell": 1}}, "all methods": {"on_each_member's_sign": {"agree": 3, "disagree": 0}, "on_each_pair's_order": {"agree": 2, "disagree": 0, "too_close_to_tell": 1}}, "HSE06-D3(BJ) against r²SCAN+rVV10": {"on_each_member's_sign": {"agree": 3, "disagree": 0}, "on_each_pair's_order": {"agree": 2, "disagree": 0, "too_close_to_tell": 1}, "mean_difference": -0.447, "mean_absolute_difference_as_percent_of_the_mean_size": 11.5, "mean_absolute_difference_in_changes_between_members_as_percent_of_their_mean_size": 9.1}, "rev-vdW-DF2 against r²SCAN+rVV10": {"on_each_member's_sign": {"agree": 3, "disagree": 0}, "on_each_pair's_order": {"agree": 2, "disagree": 0, "too_close_to_tell": 1}, "mean_difference": -0.78, "mean_absolute_difference_as_percent_of_the_mean_size": 20.0, "mean_absolute_difference_in_changes_between_members_as_percent_of_their_mean_size": 19.8}, "ωB97M-V against r²SCAN+rVV10": {"on_each_member's_sign": {"agree": 3, "disagree": 0}, "on_each_pair's_order": {"agree": 2, "disagree": 0, "too_close_to_tell": 1}, "mean_difference": -0.187, "mean_absolute_difference_as_percent_of_the_mean_size": 4.8, "mean_absolute_difference_in_changes_between_members_as_percent_of_their_mean_size": 2.8}, "RPBE against r²SCAN+rVV10": {"on_each_member's_sign": {"agree": 3, "disagree": 0}, "on_each_pair's_order": {"agree": 2, "disagree": 0, "too_close_to_tell": 1}, "mean_difference": -2.23, "mean_absolute_difference_as_percent_of_the_mean_size": 57.3, "mean_absolute_difference_in_changes_between_members_as_percent_of_their_mean_size": 44.0}}}, {"quantity": "the energy of the whole removal from this site, in eV", "methods_and_checks": ["A model of a step in thermal atomic layer etching. Materials and reagents are varied systematically, so this pair needn't be a known or workable etch. Each value is the energy of its equation's right side less the left, so a large positive one is a very unfavourable step. What isn't in square brackets is a gas. Each gas is the one written molecule, though some would condense or form dimers, as those of Al and Ga do strongly. Plane-wave PAW DFT, with no zero-point terms. Learned potentials proposed the structures, r²SCAN+rVV10 converged them, and any other method is a single point on those. RPBE has no dispersion term, so can put a state that dispersion binds, as it does a large adsorbed molecule, far too high. This sort of step hasn't been checked against measurements on surfaces. With two or more ligands on the atom, one search alone can miss a far lower form. "], "members": [{"member": "GaF₃(01-12) at its fivefold site", "note": "[surface] + NH₃ → [vacancy] + GaF₃(NH₃). In r²SCAN+rVV10 the vacancy can heal by 1.1 eV.", "r²SCAN+rVV10": 3.02, "HSE06-D3(BJ)": 2.58, "rev-vdW-DF2": 2.19, "RPBE": 0.98, "ωB97M-V": 2.89}, {"member": "GaF₃(01-12) with one added GaF₃ unit", "note": "[surface] + NH₃ → [vacancy] + GaF₃(NH₃).", "r²SCAN+rVV10": 1.27, "HSE06-D3(BJ)": 0.83, "rev-vdW-DF2": 0.61, "RPBE": -0.36, "ωB97M-V": 1.14}, {"member": "amorphous GaF₃", "note": "[surface] + NH₃ → [vacancy] + GaF₃(NH₃). In r²SCAN+rVV10 the vacancy can heal by 0.1 eV. Its own record lists a doubt.", "r²SCAN+rVV10": 1.37, "HSE06-D3(BJ)": 1.12, "rev-vdW-DF2": 0.91, "RPBE": 0.38, "ωB97M-V": 1.32}], "agreement": {"margin": 0.03, "all methods but RPBE": {"on_each_member's_sign": {"agree": 3, "disagree": 0}, "on_each_pair's_order": {"agree": 3, "disagree": 0}}, "all methods": {"on_each_member's_sign": {"agree": 2, "disagree": 1}, "on_each_pair's_order": {"agree": 3, "disagree": 0}}, "HSE06-D3(BJ) against r²SCAN+rVV10": {"on_each_member's_sign": {"agree": 3, "disagree": 0}, "on_each_pair's_order": {"agree": 3, "disagree": 0}, "mean_difference": -0.377, "mean_absolute_difference_as_percent_of_the_mean_size": 20.0, "mean_absolute_difference_in_changes_between_members_as_percent_of_their_mean_size": 10.9}, "rev-vdW-DF2 against r²SCAN+rVV10": {"on_each_member's_sign": {"agree": 3, "disagree": 0}, "on_each_pair's_order": {"agree": 3, "disagree": 0}, "mean_difference": -0.65, "mean_absolute_difference_as_percent_of_the_mean_size": 34.5, "mean_absolute_difference_in_changes_between_members_as_percent_of_their_mean_size": 21.1}, "ωB97M-V against r²SCAN+rVV10": {"on_each_member's_sign": {"agree": 3, "disagree": 0}, "on_each_pair's_order": {"agree": 3, "disagree": 0}, "mean_difference": -0.103, "mean_absolute_difference_as_percent_of_the_mean_size": 5.5, "mean_absolute_difference_in_changes_between_members_as_percent_of_their_mean_size": 4.6}, "RPBE against r²SCAN+rVV10": {"on_each_member's_sign": {"agree": 2, "disagree": 1}, "on_each_pair's_order": {"agree": 3, "disagree": 0}, "mean_difference": -1.55, "mean_absolute_difference_as_percent_of_the_mean_size": 82.3, "mean_absolute_difference_in_changes_between_members_as_percent_of_their_mean_size": 60.0}}}]}